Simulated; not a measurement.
{"formula": "Y5Ir19P12", "space_group": "P-62m", "property": "plasma frequency and Fermi velocity", "method": {"name": "r²SCAN", "program": "The DFT code and BoltzTraP2 26.3.1", "known_error": "In our tests on 28 metals, its plasma frequencies missed the measured ones by 13% in the median and were mostly too high, most of all in the magnets Fe and FeSn, at 1.7 and 2.6 times the measured."}, "notes": ["BoltzTraP2 interpolated the bands from 120 irreducible k-points. The sums over the Fermi surface are at 300 K, without spin–orbit coupling. The plasma frequency is Drude's, unscreened. All electrons are taken to have one mean free path λ, which isn't calculated. Correlations that make electrons heavier are left out."], "structure": {"cell": {"a": 12.623, "c": 3.965}, "sites": [["Y", "2c", "1/3", "2/3", 0], ["Y", "3g", 0.1828, 0, 0.5], ["Ir", "1a", 0, 0, 0], ["Ir", "3f", 0.5346, 0, 0], ["Ir", "3g", 0.7138, 0, 0.5], ["Ir", "6j", 0.1808, 0.8054, 0], ["Ir", "6k", 0.1332, 0.4938, 0.5], ["P", "3f", 0.3559, 0, 0], ["P", "3f", 0.8216, 0, 0], ["P", "6k", 0.1709, 0.6882, 0.5]], "relaxed_in": "r²SCAN", "starting_structure": "a guess, made by putting other elements into another crystal's structure, and relaxing or resizing it with learned potentials"}, "values": {"plasma_frequency_eV": 1.01, "rms_fermi_velocity_1e5_m_per_s": 1.36, "resistivity_times_mean_free_path_1e-16_ohm_m2": 73.2, "lowest_plasma_frequency_eV": 0.65, "highest_plasma_frequency_eV": 1.48, "resistivity_times_mean_free_path_along_best_axis_1e-16_ohm_m2": 35.9, "resistivity_times_mean_free_path_along_worst_axis_1e-16_ohm_m2": 152}, "ground_state": {"method": "r²SCAN", "program": "dft", "energy_above_hull_meV_per_atom": 18, "magnetic_order": "none"}, "notes_on_the_results": {"notes": ["The plasma frequency is 0.65 eV in the ab plane and 1.48 along c, with a root mean square of 1.01. On their own k-mesh, these sums have 0.32 states per eV and atom at the Fermi level.", "The resistivity times λ is 152 × 10⁻¹⁶ Ω m² in the ab plane and 35.9 along c, with a harmonic mean of 73.2."]}, "run_times": {"this_property": ["r²SCAN single point with band energies, 5 runs (36 atoms, 160 k-points): from 71 s (bands at 28 k-points) to 6.5 min (bands at 320 k-points) on 16 vCPUs (Intel Xeon), summing to 18 min.", "BoltzTraP2, band interpolation and Boltzmann transport, 3 runs (36 atoms, 11 bands): from 2 s (28 irreducible k-points) to 3 s (120 irreducible k-points) on 4 vCPUs (AMD EPYC), summing to 7 s.", "Together these used 4.8 vCPU-hours."]}}